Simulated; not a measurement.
{"property": "how strain changes a point defect's energies", "host": "monoclinic HfO2", "formula": "HfO2", "defect": "F on a site of O paired with an interstitial H", "symbol": "F_O–H_i", "method": "Plane-wave PAW DFT, in a supercell of 144 sites with one k-point away from Γ, Gaussian smearing of 0.01 eV and no symmetry, at 0 K and without vibrations, dispersion or spin–orbit coupling. Each charge starts from its own lowest site, structure and spin, which a search of many sites, rebonded shapes and random moves had found in r²SCAN and HSE06, without strain and with an older build. HSE06 relaxed the atoms to 0.005 eV/Å without strain, and to 0.01 at each strain of the series. DD-r²SCAN and r²SCAN each moved the atoms again, without strain. Each method has its own lattice and elastic constants, and its cutoff's middle is 510 eV in HSE06, 570 eV in DD-r²SCAN and 570 eV in r²SCAN. DD-r²SCAN is a dielectric-dependent global hybrid on r²SCAN, whose 22.0% of exact exchange is the inverse of r²SCAN's optical permittivity. Each relaxed cell was searched for lower electronic states. A strained one starts from the unstrained structure and magnetic order, so another form may come lower under strain. Dipoles come from the stress less the perfect supercell's, averaged over the defect's own symmetry. Charged formation energies have Kumagai and Oba's correction, with r²SCAN's static permittivity and its slope in the strain. Their dipoles take the band edge's own slope, in place of the program's estimated offset.", "known_error": "Against measurements, and as a share of their mean size, HSE06 missed the volumes of 12 dopants in Si, Ge, GaAs and diamond by 20% on average, the pressure shifts of 16 levels in Si, Ge, GaAs and InP by 19%, and the traceless dipoles of 6 defects in Si and diamond by 26%, with every clear sign right. Most of those levels' shifts are largely the band's own. No other host was checked, and so no oxide or nitride.", "definitions": "Strain and stress are positive in tension. The conventional cell's a lies along x and its b in the plane of x and y, and tensors are listed as xx, yy, zz, yz, xz and xy. The elastic dipole is minus the formation energy's slope in the strain, with the atoms' chemical potentials fixed. The relaxation volume is that energy's slope in the pressure, where 1 Å³ is 6.24 meV/GPa. It's the crystal's change of volume at a fixed number of sites. An atom's listed neighbours are only its nearest, and may leave out bonds that are over about a tenth longer. A charged defect's values depend on where its electrons go, and have the Fermi level tied to the valence band's top unless they name the conduction band. Where a strain splits either edge, dipoles and slopes take its mean, while the series takes the highest valence state and the lowest conduction one. Under biaxial strain the crystal is a film on the named plane with a free face, and under uniaxial stress a bar along the named direction with free sides, both by linear elasticity. The values hold only for the printed form and its copies under the host's symmetry. Any form on an unlike site or along an unlike bond wasn't strained, though it can lie close in energy and have slopes of the other sign.", "notes": ["At the charge +2: In the search this pair lay above its separated parts at every Fermi level, so it isn't bound, and would last only while they can't move.", "At a biaxial strain of -2% in HSE06, the charge 0 may have changed its form, as an atom moved 0.46 Å.", "At a biaxial strain of -1% in HSE06, the charge 0 may have changed its form, as an atom moved 0.37 Å."], "host_crystal": {"space_group": "P2_1/c", "a_b_c_Å": {"HSE06": [5.127, 5.174, 5.302], "DD-r²SCAN": [5.102, 5.164, 5.274], "r²SCAN": [5.113, 5.182, 5.295]}, "β_in_HSE06_degrees": 99.6, "volume_per_atom_Å3": {"HSE06": 11.56, "DD-r²SCAN": 11.42, "r²SCAN": 11.53}, "bulk_modulus_GPa": {"HSE06": 209, "DD-r²SCAN": 202, "r²SCAN": 195}, "elastic_constants_in_HSE06_GPa": {"C11": 358, "C12": 180, "C13": 107, "C15": 45, "C22": 421, "C23": 174, "C25": -9, "C33": 305, "C35": 2, "C44": 97, "C46": -11, "C55": 101, "C66": 141}, "band_gap_eV": {"HSE06": 5.72, "DD-r²SCAN": 6.59, "r²SCAN": 4.59}, "gap_under_pressure_meV_per_GPa": {"HSE06": 0.4, "DD-r²SCAN": 7.8, "r²SCAN": 5.4}, "dipole_to_add_per_unit_charge_for_the_conduction_band_in_HSE06_eV": [0.9, 1.7, -2.1, 0.0, -2.7, 0.0]}, "states": [{"charge": 2, "net_spin_μB": 0, "structure_in_HSE06": {"point_group_within_0.1_Å": "1", "in_words": "One H lies between the sites, with 1 O at 0.97 Å. One F has 3 Hf at 2.16 to 2.28 Å and 2 O at 2.48 to 2.54 Å, and lies on a site of O, which in the perfect crystal has 3 neighbours at a mean 2.08 Å.", "nearest_atoms_Å": ["H -0.24 -0.41 -1.45", "F 0.22 0.45 1.50", "O 0.12 -1.16 -1.96", "Hf -1.58 -0.72 1.25", "Hf 1.53 2.03 0.75", "Hf 1.04 -0.27 3.49", "O 2.48 0.90 2.40", "O -0.70 -1.30 3.10"]}, "Bader_charges_and_volumes_in_HSE06": "H +0.60 e and 1.6 Å³; F -0.81 e and 11.4 Å³; the perfect host's Hf +2.77 e and 9.8 Å³; the perfect host's O -1.39 e and 12.5 Å³", "elastic_dipole_eV": {"HSE06": [-0.8, 6.6, 3.3, -1.4, 1.4, 5.1], "DD-r²SCAN": [-2.4, 6.7, 0.6, -1.3, 1.8, 5.2], "r²SCAN": [-1.7, 6.6, 1.0, -1.2, 1.7, 5.0]}, "relaxation_volume_Å3": {"HSE06": 1.4, "DD-r²SCAN": -0.7, "r²SCAN": -0.1}, "relaxation_volume_with_the_Fermi_level_at_the_conduction_band_Å3": {"HSE06": 1.5, "DD-r²SCAN": 1.8, "r²SCAN": 1.6}, "slopes_of_the_formation_energy": {"meV_per_%_of_biaxial_strain": {"(0 0 1)": {"HSE06": -23, "DD-r²SCAN": -33, "r²SCAN": -34}}, "meV_per_%_of_strain_under_uniaxial_stress": {"[1 0 0]": {"HSE06": 45, "DD-r²SCAN": 61, "r²SCAN": 53}}}}, {"charge": 0, "net_spin_μB": 0, "structure_in_HSE06": {"point_group_within_0.1_Å": "1", "in_words": "One F has 1 H at 2.13 Å, 3 Hf at 2.15 to 2.29 Å and 2 O at 2.53 Å, and lies 0.44 Å from a site of O, which in the perfect crystal has 3 neighbours at a mean 2.08 Å. One H lies between the sites, with 2 Hf at 2.00 to 2.08 Å, 1 F at 2.13 Å, 3 O at 2.17 to 2.26 Å and 1 Hf at 2.50 Å.", "nearest_atoms_Å": ["F 0.69 -0.39 -0.71", "H -0.69 0.39 0.71", "Hf -0.84 -1.57 0.34", "Hf -1.21 0.54 2.72", "Hf 2.23 1.03 -0.23", "O -2.57 -0.57 1.23", "O -1.94 2.08 1.42", "O -0.13 -1.14 2.27", "Hf -0.36 0.59 -2.49", "Hf -2.96 0.96 -0.20", "O 0.85 -0.90 -3.18", "O 1.36 1.63 -2.07"]}, "Bader_charges_and_volumes_in_HSE06": "F -0.82 e and 10.7 Å³; H -0.54 e and 6.2 Å³", "elastic_dipole_eV": {"HSE06": [2.8, 2.0, 0.2, -3.3, -1.3, 1.9], "DD-r²SCAN": [2.7, 1.5, 0.2, -3.5, -1.0, 1.6], "r²SCAN": [3.0, 1.6, 0.4, -3.4, -1.0, 1.6]}, "relaxation_volume_Å3": {"HSE06": 1.3, "DD-r²SCAN": 1.3, "r²SCAN": 1.5}, "slopes_of_the_formation_energy": {"meV_per_%_of_biaxial_strain": {"(0 0 1)": {"HSE06": -51, "DD-r²SCAN": -43, "r²SCAN": -44}}, "meV_per_%_of_strain_under_uniaxial_stress": {"[1 0 0]": {"HSE06": -26, "DD-r²SCAN": -26, "r²SCAN": -28}}}}, {"charge": -2, "net_spin_μB": 0, "structure_in_HSE06": {"point_group_within_0.1_Å": "1", "in_words": "One F lies between the sites, with 1 Hf at 2.08 Å, 1 H at 2.29 Å, 2 Hf at 2.32 to 2.34 Å and 4 O at 2.40 to 2.52 Å. One H lies between the sites, with 3 Hf at 1.93 to 2.03 Å, 2 O at 2.16 to 2.30 Å and 1 F at 2.29 Å. A site of O, which in the perfect crystal has 4 neighbours at a mean 2.20 Å, is empty, with 4 Hf at 2.06 to 2.16 Å from its middle.", "nearest_atoms_Å": ["F -1.03 -0.27 0.52", "H 1.03 -0.24 -0.51", "Hf 1.53 1.59 -0.86", "Hf -0.62 -0.97 -1.40", "Hf 1.06 -0.47 1.50", "Hf -1.05 1.97 1.18", "O 0.50 -2.18 0.26", "O 2.87 0.20 -1.80", "O -0.49 0.59 2.69", "O -2.97 1.10 0.99", "O -2.40 -1.74 2.02"]}, "Bader_charges_and_volumes_in_HSE06": "F -0.83 e and 9.7 Å³; H -0.59 e and 5.4 Å³", "elastic_dipole_eV": {"HSE06": [13.7, 7.0, 0.2, 0.7, -3.4, 1.8], "DD-r²SCAN": [15.9, 6.6, 4.1, 0.7, -4.1, 2.0], "r²SCAN": [14.7, 6.4, 3.0, 0.7, -3.8, 1.9]}, "relaxation_volume_Å3": {"HSE06": 5.4, "DD-r²SCAN": 8.1, "r²SCAN": 7.4}, "relaxation_volume_with_the_Fermi_level_at_the_conduction_band_Å3": {"HSE06": 5.3, "DD-r²SCAN": 5.6, "r²SCAN": 5.6}, "slopes_of_the_formation_energy": {"meV_per_%_of_biaxial_strain": {"(0 0 1)": {"HSE06": -217, "DD-r²SCAN": -198, "r²SCAN": -194}}, "meV_per_%_of_strain_under_uniaxial_stress": {"[1 0 0]": {"HSE06": -126, "DD-r²SCAN": -150, "r²SCAN": -138}}}}], "levels": [{"transition": "(+2/0)", "above_the_valence_band_eV": {"HSE06": 3.77, "DD-r²SCAN": 4.22, "r²SCAN": 2.95}, "growth_of_its_distance_from_the_valence_band_meV_per_GPa": {"HSE06": 0, "DD-r²SCAN": 6, "r²SCAN": 5}, "growth_of_its_distance_from_the_conduction_band_meV_per_GPa": {"HSE06": 1, "DD-r²SCAN": 2, "r²SCAN": 0}}, {"transition": "(0/-2)", "notes": ["These charges' lowest forms are different centres, on unlike sites. So this level and its shifts hold only if the defect can move from one to the other.", "In r²SCAN it lies outside the gap."], "above_the_valence_band_eV": {"HSE06": 5.53, "DD-r²SCAN": 6.09, "r²SCAN": 4.72}, "growth_of_its_distance_from_the_valence_band_meV_per_GPa": {"HSE06": 13, "DD-r²SCAN": 21, "r²SCAN": 18}, "growth_of_its_distance_from_the_conduction_band_meV_per_GPa": {"HSE06": -13, "DD-r²SCAN": -13, "r²SCAN": -13}}], "agreement_of_the_methods": "Each of the defect's volumes and slopes has 3 methods. Of the 14 that aren't close to zero, they differ on the sign of 2 (the volume of the charge +2 and the shift of (+2/0) from the valence band), and their range is a median 18% of the largest size. They differ on the order of the charges' volumes.", "series_in_HSE06": {"hydrostatic_pressure": {"volume_change_%": [-1.5, 0.0, 1.5], "pressure_GPa": [3.05, 0.0, -3.16], "band_gap_eV": [5.732, 5.718, 5.723], "charge_+2": {"change_in_formation_energy_meV": [5, 0, -46], "the_same_at_the_conduction_band_meV": [33, 0, -37], "mean_distance_from_H_to_its_1_nearest_O_Å": [0.973, 0.974, 0.975], "mean_distance_from_F_to_its_3_nearest_Hf_Å": [2.201, 2.21, 2.221]}, "charge_0": {"change_in_formation_energy_meV": [28, 0, -27], "mean_distance_from_F_to_its_1_nearest_H_Å": [2.11, 2.131, 2.148], "mean_distance_from_H_to_its_2_nearest_Hf_Å": [2.019, 2.038, 2.072]}, "charge_-2": {"change_in_formation_energy_meV": [135, 0, -85], "mean_distance_from_F_to_its_2_nearest_Hf_Å": [2.198, 2.201, 2.205], "mean_distance_from_H_to_its_3_nearest_Hf_Å": [1.978, 1.989, 2.0]}, "(+2/0)_above_the_valence_band_eV": [3.783, 3.772, 3.781], "(0/-2)_between_different_centres_above_the_valence_band_eV": [5.585, 5.531, 5.502]}, "biaxial_strain_on_(0 0 1)": {"strain_%": [-2.0, -1.0, 0.0, 1.0, 2.0], "stress_GPa": [-8.91, -4.41, 0.0, 4.24, 8.28], "volume_change_per_unit_strain": 1.08, "band_gap_eV": [5.882, 5.782, 5.718, 5.67, 5.63], "rise_of_the_valence_top_beyond_its_mean_slope_meV": [-37, -8, 0, -7, -28], "charge_+2": {"change_in_formation_energy_meV": [-10, 11, 0, -35, -93], "the_same_at_the_conduction_band_meV": [318, 139, 0, -132, -269], "mean_distance_from_H_to_its_1_nearest_O_Å": [0.977, 0.975, 0.974, 0.973, 0.972], "mean_distance_from_F_to_its_3_nearest_Hf_Å": [2.191, 2.2, 2.21, 2.221, 2.233]}, "charge_0": {"change_in_formation_energy_meV": [2, 30, 0, -54, -113], "mean_distance_from_F_to_its_1_nearest_H_Å": [2.127, 2.122, 2.131, 2.118, 2.105], "mean_distance_from_H_to_its_2_nearest_Hf_Å": [2.266, 2.197, 2.038, 2.024, 2.017]}, "charge_-2": {"change_in_formation_energy_meV": [478, 224, 0, -207, -399], "mean_distance_from_F_to_its_2_nearest_Hf_Å": [2.203, 2.203, 2.201, 2.199, 2.198], "mean_distance_from_H_to_its_3_nearest_Hf_Å": [1.99, 1.986, 1.989, 1.993, 2.0]}, "(+2/0)_above_the_valence_band_eV": [3.777, 3.781, 3.772, 3.762, 3.761], "(0/-2)_between_different_centres_above_the_valence_band_eV": [5.769, 5.628, 5.531, 5.455, 5.388]}, "uniaxial_stress_along_[1 0 0]": {"strain_%": [-1.0, 0.0, 1.0], "stress_GPa": [-2.48, 0.0, 2.59], "volume_change_per_unit_strain": 0.49, "band_gap_eV": [5.737, 5.718, 5.7], "charge_+2": {"change_in_formation_energy_meV": [-49, 0, 38], "the_same_at_the_conduction_band_meV": [-11, 0, 2], "mean_distance_from_H_to_its_1_nearest_O_Å": [0.973, 0.974, 0.975], "mean_distance_from_F_to_its_3_nearest_Hf_Å": [2.209, 2.21, 2.213]}, "charge_0": {"change_in_formation_energy_meV": [26, 0, -28], "mean_distance_from_F_to_its_1_nearest_H_Å": [2.122, 2.131, 2.14], "mean_distance_from_H_to_its_2_nearest_Hf_Å": [2.036, 2.038, 2.039]}, "charge_-2": {"change_in_formation_energy_meV": [129, 0, -123], "mean_distance_from_F_to_its_2_nearest_Hf_Å": [2.198, 2.201, 2.204], "mean_distance_from_H_to_its_3_nearest_Hf_Å": [1.986, 1.989, 1.992]}, "(+2/0)_above_the_valence_band_eV": [3.809, 3.772, 3.739], "(0/-2)_between_different_centres_above_the_valence_band_eV": [5.583, 5.531, 5.484]}}, "run_times": ["HSE06 relaxation and search for lower states of the perfect supercell, in the DFT code (144 atoms): 42 s on one H200.", "HSE06 relaxation and search for lower states, in the DFT code, 3 runs (145 atoms): 40 to 60 s each on one H200.", "HSE06 relaxations and searches for lower states under strain of the perfect supercell, in the DFT code, 2 runs (144 atoms): 76 to 92 s each on one H200.", "HSE06 relaxations and searches for lower states under strain of the perfect supercell, in the DFT code (144 atoms): 138 s on one H100.", "HSE06 relaxations and searches for lower states under strain, in the DFT code, 2 runs (145 atoms): 293 to 370 s each on one H200.", "HSE06 relaxations and searches for lower states under strain, in the DFT code (145 atoms): 287 s on one H100.", "DD-r²SCAN relaxation and search for lower states of the perfect supercell, in the DFT code (144 atoms): 56 s on one H200.", "DD-r²SCAN relaxation and search for lower states, in the DFT code, 3 runs (145 atoms): 56 to 90 s each on one H200.", "r²SCAN relaxation and search for lower states of the perfect supercell, in the DFT code (144 atoms): 178 s on 16 vCPUs (AMD EPYC).", "r²SCAN relaxation and search for lower states, in the DFT code, 3 runs (145 atoms): 134 to 292 s each on 16 vCPUs (AMD EPYC)."]}